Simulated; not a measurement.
{"film": "amorphous In–Ga–Zn oxide (In:Ga:Zn = 10:1:1)", "defect": "one H in an oxygen vacancy", "series": "Single H atoms in oxygen vacancies in amorphous In–Ga–Zn oxide (In:Ga:Zn = 10:1:1), from site to site", "method": "Plane-wave PAW DFT in our DFT code, at the one k-point (¼, ¼, ¼) and at the film's own fixed lattice. r²SCAN found the structures, with the middle of a smooth cutoff at 330 eV in the searches and then at 540 eV. HSE06, DD-PBE0 and HISS are single points at those structures, at 510 eV. DD-PBE0 has 1/ε∞ = 0.25 of exact exchange, by the film's calculated ε∞, and HISS is a double range-separated hybrid. An even number of electrons was relaxed without spin, and then tested for a lower magnetic state in r²SCAN, but in the hybrids only at saddles with a narrow gap. \"HSE06, relaxed\" is no single point, but has each structure converged again in HSE06. At each charge DFT relaxed starting structures about the site, and for a full shell that stayed there a learned potential proposed more. The lowest form at the site was taken, which needn't be the lowest in the cell. Where hops were searched, it then settled, step by step, into any lower minimum that it reaches with its electrons kept, either over less than 0.2 eV or, if that minimum is no hop away, by a way no higher than its lowest hop. Values are for the settled form unless they say otherwise. Only forms with the H on metal were searched, and a hydroxyl beside trapped electrons may lie lower. Further electrons count as the defect's if a metal within 4.2 Å of the H has a good share of them, so their trap may be a new bond beside it. Some starts at −1 moved metals or an O by 1 to 3 Å to make room for one, and how fast such a form arises is unknown. The learned potential followed up only the first round of those starts, and only where that gave a new or lower form. A hop moves an O or H by over 1.5 Å to another site, or changes what an H is bonded to. It keeps any trapped electrons at every minimum and saddle on its way, and in r²SCAN has a barrier back of at least 0.15 eV. Its barrier is r²SCAN's highest saddle over the start, with no zero-point energy or correction for images. Where it has several, those within 0.1 eV of that one were tested too, and some lower ones, as where its prefactor is large. Its rate adds the waiting time over any of them that lengthens the wait by a quarter or more in some method. An untested one may still be the slowest. A rate is along that one way, and counts no time in any minimum but the start. A hop's end may fall further. A single hop may be undone, so these aren't the activation energies of diffusion. Climbing-image nudged elastic bands (NEBs) ran towards the likeliest neighbouring minima. A saddle was sought at each hump, and any that converged was relaxed down both sides, until saddles, or NEBs with no hump, joined the two ends, or a few rounds had run. The lowest hops found are given, with each sort of end in turn. Rates are from harmonic transition-state theory with quantum modes and no thermal expansion, times Skodje and Truhlar's tunnelling factor for a parabolic barrier. A prefactor is one saddle's rate divided by exp(−barrier/kT), so it includes the zero-point energy, which the barrier leaves out. Every method's rate has r²SCAN's prefactor, in which any other mode within 15 cm⁻¹ of zero counts as 15. The modes are the whole cell's, at the lower cutoff. Structures and charges are r²SCAN's. In, Ga and Zn count as bonded to O within 2.65, 2.35 and 2.5 Å, and to H within 2.45, 2.2 and 2.25. A bond to O is broken or made if it passes that by 0.15 Å on both sides. Coordinates are in Å from the O, the vacant site, the H or the middle of two H.", "film's_making": "The film is modelled by 7 cubic, periodic and stoichiometric cells of 177 atoms, with no surface and no hydrogen of their own. A learned potential cooled each from a melt, at 30 K/ps from 1,900 to 700 K, at no pressure. Most compositions were cooled more slowly, but those like this one then tend to crystallise. 1 more of this film's cells was dropped for beginning to crystallise. r²SCAN relaxed the cells to zero pressure, though a cube keeps a shear stress of about 1 GPa, and aged them: it put a vacancy (neutral, and +2) or a proton at each O, or a hydride beside each metal atom, relaxed, undid that and relaxed again, and kept any form that was over 0.04 eV lower with no O–O or metal–metal bond. A wider search can still find lower ones. A sputtered or ALD film isn't made so, and its structure may differ.", "known_errors": "At 34 sites r²SCAN's search was repeated with twice the effort and another seed. Of their 50 lowest barriers, 37 stayed within 0.05 eV. The rest moved by a median of 24%, and three several-fold, mostly as the defect began in another form. At the full cutoff and with opposite finite differences, 12 hops' r²SCAN prefactors moved by 0.08 of a decade (root mean square; 20%), but the harmonic approximation itself wasn't tested. Converged again in cells eight times as large, in r²SCAN at the lower cutoff, 61 barriers moved by 0.10 eV (root mean square; 12% of their mean), and most where the defect rearranges the film widely. Nine more had saddles whose filled level lay over r²SCAN's conduction edge or within 0.3 eV of it, and at least four of those ionised. Even with their electrons kept at the defect, the nine fell by 25% on average (17% in HSE06 at those structures), and two by over 75%. At the same structures, 31 r²SCAN barriers differed in VASP by 0.05 eV (root mean square; 6%). Against the RPA at the same structures, 36 barriers of defects with H were on average 12% lower in r²SCAN, and 7 to 8% in HSE06 and DD-PBE0, while HISS's scattered by 12%. For 24 of bare vacancies, the root mean square difference was 5% in HSE06 and DD-PBE0, 10% in r²SCAN and 14% in HISS.", "lab_check": "We found no measured barrier or rate that is known to be this defect's, so these values are unchecked. Models of films' anneals and transistors' drift that were built on like calculations have missed their tests against measurements.", "cell": {"atoms": "In60 Ga6 Zn6 O105", "side_Å": 13.43, "film's_density_g/cm³": 6.57}, "site": "cell 7, site 116 (In3Ga), an O that was chosen at random, apart from its cell's others", "charges": [{"charge": "+1", "start": {"vacant_O_site_in_the_perfect_film": {"its_metals_(and_how_many_O_each_has)": "Ga at 1.86 Å (5 O), In at 2.18 Å (5 O), In at 2.24 Å (6 O), In at 2.28 Å (5 O)", "Bader_charge_e": -1.32, "electron's_potential_energy_over_the_mean_at_O_eV": -0.59}, "hydrogen_is": "H on metal", "hydrogen": [{"nearest_O_Å": 2.64, "its_metals": "Ga at 1.64 Å (4 O), In at 2.14 Å (5 O)", "Bader_charge_e": -0.49}]}, "search": "36 relaxations at neighbouring places, 26 NEBs and 37 saddles", "hops": [{"hop": "from H on metal to a hydroxyl", "saddles_on_the_way": 1, "H_moves_Å": [3.86], "film's_change": {"furthest_move": "O by 1.03 Å", "move_over_0.5_Å": "4 O and 1 In", "bonds_broken": "3 In–O, 1 Ga–O and 1 Zn–O", "bonds_made": "4 In–O"}, "saddle": {"its_unstable_mode_moves_most": "H", "hydrogen": [{"nearest_O_Å": 1.635, "its_metals": "In at 1.82 Å (4 O)", "Bader_charge_e": -0.06}], "atoms_within_3.5_Å_of_the_moving_H_xyz": "H 0.00 0.00 0.00; O 0.65 0.59 1.38; In -0.85 -1.17 -1.11; O 0.08 2.64 -0.80; In -0.39 2.29 1.67; O -2.54 -1.08 0.80; O -0.58 -2.95 0.18; In 2.96 -0.40 0.48; O 1.94 -1.82 1.73; O -2.37 2.05 0.49; Ga -1.50 -2.31 1.72; Zn 1.43 -2.99 0.15; O 0.00 -1.33 -3.04; Ga -1.77 2.59 -1.16; O 2.55 -1.93 -1.02; In 1.20 -0.37 3.18; In 1.85 2.22 -1.86; O -0.63 -1.48 3.09", "imaginary_wavenumber_cm⁻¹": 631}, "end": {"hydrogen_is": "a hydroxyl", "hydrogen": [{"nearest_O_Å": 0.971, "next_O_Å": 2.06, "between_those_O_Å": 2.71, "nearest_O's_metals": "In at 2.07 Å (6 O), In at 2.22 Å (6 O)", "Bader_charge_e": 0.57}], "trapped_electrons": {"of_the_highest_filled_level": "In with 4 O has 23% (and gains 0.71 e), Ga with 4 O has 4% (and gains 0.14 e)", "closest_of_those_metals": "In–Ga at 3.62 Å, against 3.70 in the perfect film"}}, "end_over_the_start_eV": {"r²SCAN": 0.06, "HSE06": 0.09, "DD-PBE0": 0.13, "HISS": 0.41}, "barrier_eV": {"r²SCAN": 1.32, "HSE06": 1.41, "DD-PBE0": 1.42, "HISS": 1.61}, "barrier's_range_across_methods": {"eV": 0.3, "percent_of_their_mean": 21}, "repeats": [{"method": "Exact exchange with RPA correlation in our DFT code, on r²SCAN's orbitals, with a screening cutoff of 200 eV and at the same k-point and structures. The program warns of so coarse a mesh, but in one InGaZnO₄ cell a 2×2×2 one moved a level and two barriers by under 0.01 eV (about 1% of a barrier).", "barrier_eV": 1.51}], "zero-point_change_eV": -0.11, "rates": {"100 °C": {"prefactor_THz": 2000.0, "log10_of_the_rate_per_second": {"r²SCAN": -2.5, "HSE06": -3.7, "DD-PBE0": -3.8, "HISS": -6.5}, "range_in_decades": 4.0, "H's_rate_over_D's": 2.1}, "250 °C": {"prefactor_THz": 1100.0, "log10_of_the_rate_per_second": {"r²SCAN": 2.3, "HSE06": 1.5, "DD-PBE0": 1.4, "HISS": -0.5}, "range_in_decades": 2.8, "H's_rate_over_D's": 1.7}, "400 °C": {"prefactor_THz": 830.0, "log10_of_the_rate_per_second": {"r²SCAN": 5.1, "HSE06": 4.4, "DD-PBE0": 4.3, "HISS": 2.8}, "range_in_decades": 2.2, "H's_rate_over_D's": 1.5}}, "notes": ["At the end, in r²SCAN, the highest filled level lies over the conduction edge or within 0.3 eV of it, so in a larger cell the band may take its electrons."]}, {"hop": "from H on metal to a hydroxyl", "saddles_on_the_way": 1, "H_moves_Å": [2.42], "film's_change": {"furthest_move": "O by 0.58 Å", "move_over_0.5_Å": "1 O", "bonds_broken": "1 Ga–O"}, "saddle": {"its_unstable_mode_moves_most": "H", "hydrogen": [{"nearest_O_Å": 1.469, "its_metals": "Ga at 1.69 Å (3 O)", "Bader_charge_e": -0.07}], "atoms_within_3.5_Å_of_the_moving_H_xyz": "H 0.00 0.00 0.00; O 0.76 0.90 0.88; Ga -1.63 0.44 0.05; In 2.43 0.63 -0.33; In 0.14 -1.18 -2.36; O -1.86 0.25 1.89; O -1.60 2.25 -0.38; In 0.27 3.00 0.20; O 2.16 -0.47 -2.12; In 0.01 0.68 3.07; O 1.58 2.37 -1.44; O 0.39 -3.00 -1.36; O -0.17 0.66 -3.38; O -3.40 0.26 -0.68", "imaginary_wavenumber_cm⁻¹": 1292}, "end": {"hydrogen_is": "a hydroxyl", "hydrogen": [{"nearest_O_Å": 0.969, "next_O_Å": 2.25, "between_those_O_Å": 2.91, "nearest_O's_metals": "In at 2.12 Å (5 O), In at 2.31 Å (5 O), In at 2.57 Å (6 O)", "Bader_charge_e": 0.54}], "trapped_electrons": {"of_the_highest_filled_level": "Ga with 3 O has 23% (and gains 0.86 e), In with 5 O has 10% (and gains 0.28 e)", "closest_of_those_metals": "Ga–In at 3.06 Å, against 3.65 in the perfect film"}}, "end_over_the_start_eV": {"r²SCAN": 0.45, "HSE06": 0.4, "DD-PBE0": 0.41, "HISS": 0.55}, "barrier_eV": {"r²SCAN": 1.49, "HSE06": 1.64, "DD-PBE0": 1.65, "HISS": 1.91}, "barrier's_range_across_methods": {"eV": 0.42, "percent_of_their_mean": 25}, "zero-point_change_eV": -0.08, "rates": {"100 °C": {"prefactor_THz": 950.0, "log10_of_the_rate_per_second": {"r²SCAN": -5.2, "HSE06": -7.1, "DD-PBE0": -7.3, "HISS": -10.8}, "range_in_decades": 5.6, "H's_rate_over_D's": 3.6}, "250 °C": {"prefactor_THz": 310.0, "log10_of_the_rate_per_second": {"r²SCAN": 0.1, "HSE06": -1.3, "DD-PBE0": -1.4, "HISS": -3.9}, "range_in_decades": 4.0, "H's_rate_over_D's": 2.1}, "400 °C": {"prefactor_THz": 210.0, "log10_of_the_rate_per_second": {"r²SCAN": 3.2, "HSE06": 2.1, "DD-PBE0": 2.0, "HISS": 0.0}, "range_in_decades": 3.1, "H's_rate_over_D's": 1.7}}, "notes": ["At the end, relaxing in HSE06 led to another structure, with a move of 0.8 Å, so that has no value."]}, {"hop": "H moves among the metals", "saddles_on_the_way": 1, "H_moves_Å": [3.63], "film's_change": {"furthest_move": "Zn by 0.63 Å", "move_over_0.5_Å": "1 Zn", "bonds_broken": "2 In–O"}, "saddle": {"its_unstable_mode_moves_most": "H", "hydrogen": [{"nearest_O_Å": 2.309, "its_metals": "In at 1.85 Å (4 O)", "Bader_charge_e": -0.39}], "atoms_within_3.5_Å_of_the_moving_H_xyz": "H 0.00 0.00 0.00; In -0.99 -1.50 0.41; O -1.25 0.02 1.94; O 0.25 -1.98 -1.26; O 1.96 0.29 -1.43; Zn 0.53 -0.23 -2.50; Ga 0.52 0.50 2.53; In -1.49 2.17 0.87; In 2.30 -1.60 -0.58; O 0.39 2.22 1.89; O -0.43 2.86 -1.00", "imaginary_wavenumber_cm⁻¹": 535}, "end": {"hydrogen_is": "H on metal", "hydrogen": [{"nearest_O_Å": 2.583, "its_metals": "Zn at 1.73 Å (4 O), In at 2.04 Å (4 O)", "Bader_charge_e": -0.45}]}, "end_over_the_start_eV": {"r²SCAN": 1.1, "HSE06": 1.05, "DD-PBE0": 1.05, "HISS": 1.07}, "barrier_eV": {"r²SCAN": 1.96, "HSE06": 1.88, "DD-PBE0": 1.89, "HISS": 1.94}, "barrier's_range_across_methods": {"eV": 0.08, "percent_of_their_mean": 4}, "zero-point_change_eV": -0.02, "rates": {"100 °C": {"prefactor_THz": 13.0, "log10_of_the_rate_per_second": {"r²SCAN": -13.4, "HSE06": -12.3, "DD-PBE0": -12.3, "HISS": -13.1}, "range_in_decades": 1.1, "H's_rate_over_D's": 1.8}, "250 °C": {"prefactor_THz": 11.0, "log10_of_the_rate_per_second": {"r²SCAN": -5.8, "HSE06": -5.1, "DD-PBE0": -5.1, "HISS": -5.7}, "range_in_decades": 0.8, "H's_rate_over_D's": 1.6}, "400 °C": {"prefactor_THz": 10.0, "log10_of_the_rate_per_second": {"r²SCAN": -1.7, "HSE06": -1.1, "DD-PBE0": -1.1, "HISS": -1.5}, "range_in_decades": 0.6, "H's_rate_over_D's": 1.5}}, "notes": ["At the end, relaxing in HSE06 led to another structure, with a move of 0.5 Å, so that has no value."]}], "notes": ["At the start, relaxing in HSE06 led to another structure, with a move of 0.6 Å, so that has no value."]}], "note_on_the_runs": "A run of rough relaxations has up to four, with the time of all and the steps of the longest.", "run_times": ["rough r²SCAN relaxations of a search, in our DFT code, 9 runs (177 atoms): 362 to 1,254 s each on 8 vCPUs (AMD EPYC, Intel Xeon).", "rough r²SCAN bands, with their saddles and descents, in our DFT code, 26 runs (177 atoms): 294 to 3,684 s each on 8 vCPUs (AMD EPYC, Intel Xeon).", "r²SCAN saddle search and single point, in our DFT code, 3 runs (177 atoms): 236 to 268 s each on 8 vCPUs (AMD EPYC).", "single points in HSE06, DD-PBE0, HISS, with the search for lower states, in our DFT code, 6 runs (177 atoms): 855 to 4,886 s each on 16 vCPUs (AMD EPYC, Intel Xeon).", "HSE06 saddle search and single point, in our DFT code, 3 runs (177 atoms): 1,320 to 2,580 s each on 16 vCPUs (AMD EPYC, Intel Xeon).", "r²SCAN relaxation and single point, in our DFT code, 3 runs (177 atoms): 222 to 555 s each on 8 vCPUs (AMD EPYC).", "HSE06 relaxation and single point, in our DFT code, 3 runs (177 atoms): 1,118 to 3,700 s each on 16 vCPUs (Intel Xeon).", "the whole cell's rough r²SCAN force constants, by finite differences, in our DFT code (177 atoms): 252 s on one H100.", "the whole cell's rough r²SCAN force constants, by finite differences, in our DFT code, 3 runs (177 atoms): 14,764 to 17,846 s each on 4 vCPUs (AMD EPYC).", "single point with r²SCAN, then the RPA, in our DFT code, 2 runs (177 atoms): 375 to 388 s each on one H100."]}